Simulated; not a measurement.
{"property": "segregation of a dopant, solute or vacancy to a planar fault", "host": "BN", "host_structure": "zinc-blende", "fault": "intrinsic stacking fault on (1 1 1)", "guest": "Mn on a site of B, at a charge of −1", "series": ["Guests on sites of B at the intrinsic stacking fault on (1 1 1) in zinc-blende BN"], "definition": "A segregation energy is that of the cell with the guest at a site, less that with it at the reference, 10.7 Å from the fault's middle. A negative one means that the fault binds the guest. The cell has a uniform background of opposite charge, and no free carriers. The record is for this charge alone, which needn't be the stable one. The fault is polar: in r²SCAN an electron's potential energy steps by +0.083 eV across it, as the height rises towards the cation face. So a negative guest lies 0.083 eV higher anywhere above the fault, until free carriers screen the step. Its energies are shifted to count from the crystal on the other side, with the repeated cell's own field taken out. Every method takes r²SCAN's step, so they agree more than they otherwise would.", "method": "r²SCAN, with plane waves and PAW, in a fixed periodic cell of 264 sites, in which the faults lie 23 Å apart and the guest 8.8 Å from its images. The learned potential PET-MAD, which knows no charge, relaxed 24 starts, with the guest or its neighbours pushed off each site. r²SCAN relaxed every atom, from each ideal site, shaken and without symmetry. The plane waves faded out smoothly about a cutoff of 510 eV, with Gaussian smearing of 0.01 eV, and energies are taken to zero width. The k-mesh was 3×3×1, shifted off Γ. The DFT code's search for lower electronic states ran on each final structure, and included magnetic ones. HSE06 and PBEsol repeated the main sites as single points on r²SCAN's structures, at 480 and 480 eV. The structures were scaled by 0.999 for PBEsol, which brings the pure host to that functional's own volume. There is no spin–orbit coupling, and no vibration or temperature. Neighbours are listed out to 1.91 Å, or to 1.22 times the nearest one's distance if that is more.", "known_errors": "No segregation energy has been checked against a measurement. Wider or longer cells moved ten guests' energies by 0.003 eV (3%) on average, and at most by 0.019. A search with about three times the starts, and harder shakes, changed one of 32 cases drawn at random by over 0.01 eV: an interstitial H, by 0.08. None of those guests had a lone pair.", "segregation_energy_on_the_site_nearest_the_fault's_middle_eV": {"r2SCAN": -0.307, "HSE06": -0.34, "PBEsol": -0.196}, "agreement": "The methods agree on the sign. They span 0.144, or 51% of their mean size.", "sites": [{"height_ang": 0.26, "segregation_energy_eV": {"r2SCAN": -0.307, "HSE06": -0.34, "PBEsol": -0.196}, "r2SCAN": {"without_the_guest": {"stacking": "hexagonal", "neighbours_ang": "3 N at 1.566, 1 N at 1.574", "bader_charge_e": 2.26}, "neighbours_ang": "1 N at 1.854, 3 N at 1.869", "move_off_the_site_ang": 0.01, "bader_charge_e": 1.32, "moment_muB": 3.96, "gap_on_a_mesh_that_misses_the_band_edges_eV": 2.27}}, {"height_ang": -1.84, "segregation_energy_eV": {"r2SCAN": -0.1, "HSE06": -0.113, "PBEsol": -0.068}, "r2SCAN": {"without_the_guest": {"stacking": "hexagonal", "neighbours_ang": "3 N at 1.564, 1 N at 1.575", "bader_charge_e": 2.26}, "neighbours_ang": "4 N at 1.850", "move_off_the_site_ang": 0.01, "bader_charge_e": 1.3, "moment_muB": 3.91, "gap_on_a_mesh_that_misses_the_band_edges_eV": 2.32}}, {"height_ang": 2.36, "segregation_energy_eV": {"r2SCAN": -0.122}, "r2SCAN": {"without_the_guest": {"stacking": "cubic", "neighbours_ang": "4 N at 1.564", "bader_charge_e": 2.27}, "neighbours_ang": "1 N at 1.853, 3 N at 1.866", "move_off_the_site_ang": 0.0, "bader_charge_e": 1.32, "moment_muB": 3.95, "gap_on_a_mesh_that_misses_the_band_edges_eV": 2.18}}, {"height_ang": -3.93, "segregation_energy_eV": {"r2SCAN": 0.034}, "r2SCAN": {"without_the_guest": {"stacking": "cubic", "neighbours_ang": "4 N at 1.563", "bader_charge_e": 2.26}, "neighbours_ang": "4 N at 1.847", "move_off_the_site_ang": 0.0, "bader_charge_e": 1.3, "moment_muB": 3.89, "gap_on_a_mesh_that_misses_the_band_edges_eV": 2.32}}, {"height_ang": -10.18, "segregation_energy_eV": {"r2SCAN": 0.0}, "r2SCAN": {"without_the_guest": {"stacking": "cubic", "neighbours_ang": "4 N at 1.563", "bader_charge_e": 2.26}, "neighbours_ang": "4 N at 1.848", "move_off_the_site_ang": 0.01, "bader_charge_e": 1.3, "moment_muB": 3.89, "gap_on_a_mesh_that_misses_the_band_edges_eV": 2.43}}, {"height_ang": 10.7, "role": "the reference", "stands_at_eV": 0.082, "r2SCAN": {"without_the_guest": {"stacking": "cubic", "neighbours_ang": "4 N at 1.563", "bader_charge_e": 2.26}, "neighbours_ang": "4 N at 1.848", "move_off_the_site_ang": 0.01, "bader_charge_e": 1.3, "moment_muB": 3.89, "gap_on_a_mesh_that_misses_the_band_edges_eV": 2.44}}], "clean_fault_r2SCAN": {"energy_mJ_per_m2": 208, "expansion_along_the_normal_ang": 0.037, "volume_for_each_site_ang3": 5.89}, "perfect_crystal_r2SCAN": {"space_group": "F-43m (216)", "unstrained_cell_to_which_the_indices_refer": {"a_ang": 3.61, "b_ang": 3.61, "c_ang": 3.61, "alpha": 90.0, "beta": 90.0, "gamma": 90.0}, "bulk_modulus_at_fixed_shape_and_sites_GPa": 391, "unstrained_gap_eV": 5.0}, "structures_r2SCAN": {"about": "The atoms are those nearest the guest, in Å from it, with z along the fault's normal.", "cell_ang": [[7.657, -4.421, 0.0], [0.0, 8.842, 0.0], [0.0, 0.0, 22.962]], "at_a_height_of_0.26_ang": ["Mn 0.000 0.000 0.000", "N 0.000 0.000 1.854", "N -1.518 -0.876 -0.651", "N 0.000 1.753 -0.651", "N 1.518 -0.876 -0.651", "B 1.266 2.260 -0.037", "B 2.591 -0.033 -0.037", "B -1.324 -2.227 -0.037", "B 1.324 -2.227 -0.037", "B -2.591 -0.033 -0.037", "B -1.266 2.260 -0.037", "B -1.276 -0.736 2.147", "B 0.000 1.473 2.147", "B 1.276 -0.736 2.147", "B -1.329 -0.767 -2.133", "B 0.000 1.535 -2.133", "B 1.329 -0.767 -2.133", "N 0.000 0.000 -2.631"], "at_the_reference": ["Mn 0.000 0.000 0.000", "N 0.000 0.000 1.848", "N 1.502 0.867 -0.640", "N 0.000 -1.734 -0.640", "N -1.502 0.867 -0.640", "B -1.274 -0.736 2.126", "B 1.274 -0.736 2.126", "B 0.000 1.471 2.126", "B 1.320 2.226 -0.040", "B 2.588 0.030 -0.040", "B -1.268 -2.257 -0.040", "B 1.268 -2.257 -0.040", "B -2.588 0.030 -0.040", "B -1.320 2.226 -0.040", "B 1.319 0.761 -2.121", "B 0.000 -1.522 -2.121", "B -1.319 0.761 -2.121"]}, "run_times": ["r²SCAN relaxation of the perfect crystal, in the DFT code (2 atoms): 6 s on 8 vCPUs (AMD EPYC).", "r²SCAN relaxation of a fault, with single points of it and of the perfect crystal, in the DFT code, 2 runs (22 to 46 atoms): 34 to 106 s each on 16 vCPUs (AMD EPYC).", "a search of a guest's sites and forms on the learned potential PET-MAD (264 atoms): 226 s on 16 vCPUs (AMD EPYC).", "r²SCAN runs of the wide cell without a guest, in the DFT code, 2 runs (264 atoms): 18 to 66 s each on 16 vCPUs (AMD EPYC).", "r²SCAN relaxation and single point of a guest at one site, in the DFT code, 6 runs (264 atoms): 670 to 2,126 s each on 16 vCPUs (AMD EPYC, Intel Xeon).", "HSE06 single points on r²SCAN's structures, in the DFT code (264 atoms): 133 s on one H100.", "PBEsol search for the perfect crystal's volume, in the DFT code (2 atoms): 4 s on 8 vCPUs (AMD EPYC).", "PBEsol single points on r²SCAN's structures, in the DFT code, 3 runs (264 atoms): 228 to 1,410 s each on 16 vCPUs (AMD EPYC, Intel Xeon)."]}